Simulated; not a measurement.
{"formula": "Gd2MgSe4", "space_group": "Fd-3m", "property": "orbital make-up of the electronic states", "method": {"name": "r²SCAN+rVV10, with Löwdin's projections of the states", "program": "our DFT code", "known_error": "In our tests on 61 crystals, our DFT code and VASP agreed within 0.05 eV on a centre and 1 point on a share nine times in ten, but another choice of orbitals often changes a share by 10 to 60% of itself, and typically moves a centre by 0.1 eV, or by 0.3 for an early metal's d and 0.7 for a metal's p."}, "notes": ["Our DFT code projects the states on free atoms' orbitals, made orthogonal by Löwdin's method, and our own script averages over energy, so counts and shares are approximate.", "A shell's centre is the mean energy of the middle 80% of its filled states, over all its element's atoms, and its marks are the means around their 10% and 90% points. Its count includes its share of the bonds, so a formally empty shell has one too.", "r²SCAN puts Gd's filled 4f states about 3 eV too high, and its empty ones too low.", "Energies are from the valence-band top, and states are counted down to −12 eV, or −17 for Gd 5d and Se 4p. A shell may have gaps between its marks, so its centre is a mean and needn't be a level. Weight in a distant band can pull a mark far out, and the centre too.", "The shares of the highest filled and the lowest empty state are means over any states that are degenerate with them. Those within 0.3 eV can differ, since a flatter band nearby can outweigh that state.", "The rest of the states lies in shells that aren't named, such as most elements' outer s, or in no orbital, as between the atoms. Most metals' empty p shells aren't projected on, so their neighbours' counts and shares take in part of that weight.", "The d shell of Gd is wide enough to take in part of the neighbours' states, so its weight in the filled states can be too high.", "These states are calculated without spin–orbit coupling, which would split Gd 4f and Se 4p.", "The remaining notes are on the crystal's structure and ground state.", "The gap in r²SCAN+rVV10 is typically 20 to 30% too narrow, by our tests.", "r²SCAN+rVV10 can choose the wrong magnetic order, or give one to a crystal that really has none."], "caution": "The crystal's structure or ground state is in some doubt; see the notes after the results.", "values": {"filled_shells": {"Gd 5d": {"electrons_per_atom": 1.8, "centre_eV": null, "lower_mark_eV": null, "upper_mark_eV": -1.0}, "Gd 4f": {"electrons_per_atom": 7.1, "centre_eV": -4.28, "lower_mark_eV": -4.3, "upper_mark_eV": -4.2}, "Se 4p": {"electrons_per_atom": 4.9, "centre_eV": -1.66, "lower_mark_eV": -3.0, "upper_mark_eV": -0.5}}, "shares_within_0.3_eV_of_the_valence_band_top_percent": {"Se 4p": 91, "Gd 4f": 4, "Gd 5d": 3, "the rest": 2}, "shares_within_0.3_eV_of_the_conduction_band_bottom_percent": {"Gd 5d": 65, "Se 4p": 6, "Gd 4f": 2, "the rest": 27}, "shares_of_the_highest_filled_state_percent": {"Se 4p": 94, "Gd 4f": 4, "the rest": 1}, "shares_of_the_lowest_empty_state_percent": {"Gd 5d": 66, "Se 4p": 3, "the rest": 31}}, "structure": {"origin_choice": 2, "cell": {"a": 11.672}, "sites": [["Gd", "16c", 0, 0, 0], ["Mg", "8b", 0.375, 0.375, 0.375], ["Se", "32e", 0.2465, 0.2465, 0.2465]], "relaxed_in": "r²SCAN+rVV10", "starting_structure": "a guess, made by putting other elements into another crystal's structure, and relaxing or resizing it with learned potentials"}, "ground_state": {"method": "r²SCAN+rVV10", "program": "our DFT code", "energy_above_hull_meV_per_atom": 41, "magnetic_order": "antiferromagnetic", "kind_of_order_is_decided_in_this_method": false}, "notes_on_the_results": {"notes": ["Part of Gd 5d lies far down, among the s bands, which pull its lower mark down to −11.2 eV, and can pull its centre too, which comes out at −2.82 eV, so neither is given as a value.", "The remaining notes are on the crystal's structure and ground state.", "Learned potentials relaxed some other structures of this formula and put them higher, and DFT didn't calculate them, so one may still be lower.", "The magnetic order is undecided, since the lowest states are too close to rank with confidence.", "The gap depends on the order: in r²SCAN+rVV10 and on the same k-points, another state, with a net moment of 7.0 μB per formula unit, has a gap that is 0.17 eV narrower."]}, "run_times": {"this_property": ["Our DFT code, r²SCAN+rVV10 single point with density of states (14 atoms, 4×4×4 k-mesh, 9×9×9 k-mesh for the density of states, spin-polarised): 2.2 min on 16 vCPUs (Intel Xeon)."]}}